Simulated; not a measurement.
{"formula": "LuAg(CO3)2", "space_group": "C2/c", "property": "band gap", "method": {"name": "HSE06, without phonons or spin–orbit coupling, but for the values that name the coupling", "program": "dft", "known_error": "In our tests on crystals other than halides to which it gave 4 to 6 eV, HSE06 missed 14 measured band gaps by 0.4 eV on average, nearly always too narrow, and 28 edges of absorption by as much, either way."}, "notes": ["HSE06's band edges were sought on its k-mesh, at points where the ground state's bands lie at or near their edges, and where its own levels pointed to a narrower gap. So a place that symmetry doesn't fix is usually taken from those bands, and is only rough.", "Coordinates of k are in the reciprocal axes of the conventional cell."], "caution": "The crystal's structure or ground state is in some doubt; see the notes after the results.", "structure": {"cell": {"a": 9.411, "b": 8.167, "c": 7.068, "beta": 119.06}, "sites": [["Ag", "4e", 0, 0.0703, 0.25], ["Lu", "4e", 0, 0.5841, 0.25], ["C", "8f", 0.2374, 0.3615, 0.2746], ["O", "8f", 0.0904, 0.3742, 0.1126], ["O", "8f", 0.1551, 0.2204, 0.7391], ["O", "8f", 0.2378, 0.0572, 0.5558]], "relaxed_in": "r²SCAN", "starting_structure": "a guess, made by putting other elements into another crystal's structure, and relaxing or resizing it with learned potentials"}, "values": {"band_gap_eV": 4.9, "gap_type": "indirect, but nearly direct", "valence_top_at": "near k = (0.08, 0, 0.18)", "conduction_bottom_at": "Γ", "least_direct_gap_eV": 4.92, "least_direct_gap_at": "Γ", "band_gap_with_spin_orbit_eV": 4.87}, "ground_state": {"method": "r²SCAN", "program": "dft", "energy_above_hull_meV_per_atom": 0, "band_gap_eV": 3.56, "magnetic_order": "none"}, "notes_on_the_results": {"notes": ["At their nearest, the two edges' k-points lie 0.22 Å⁻¹ apart.", "The gap with spin–orbit coupling is HSE06's, less the 0.03 eV that the coupling takes from the gap in r²SCAN on this structure.", "The remaining notes are on the crystal's structure and ground state.", "The crystal's relaxation moved far from the starting structure."]}, "run_times": {"this_property": ["HSE06 single point with band energies (20 atoms, 3×3×3 k-mesh, bands at 6 k-points): 31 s on 16 vCPUs (Intel Xeon).", "r²SCAN+SOC single point with band energies (20 atoms, 36 k-points, with a search for the band edges over many further k-points): 22 s on 16 vCPUs (Intel Xeon).", "Together these used 14 vCPU-minutes.", "Of these, the runs added for a study of the band edges with spin–orbit coupling (methods run: r²SCAN+SOC) used 5.9 vCPU-minutes.", "A calculation may also rest on runs that weren't added for it."]}}